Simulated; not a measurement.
{"formula": "Hf2TiIr3", "space_group": "Immm", "property": "orbital make-up of the electronic states", "method": {"name": "r²SCAN, with Löwdin's projections of the states", "program": "our DFT code", "known_error": "In our tests on 61 crystals, our DFT code and VASP agreed within 0.05 eV on a centre and 1 point on a share nine times in ten, but another choice of orbitals often changes a share by 10 to 60% of itself, and typically moves a centre by 0.1 eV, or by 0.3 for an early metal's d and 0.7 for a metal's p."}, "notes": ["Our DFT code projects the states on free atoms' orbitals, made orthogonal by Löwdin's method, and our own script averages over energy, so counts and shares are approximate.", "A shell's centre is the mean energy of the middle 80% of its filled states, over all its element's atoms, and its marks are the means around their 10% and 90% points. Its count includes its share of the bonds, so a formally empty shell has one too.", "Energies are from the Fermi level, and states are counted down to −12 eV, or −17 for Hf 5d and Ti 3d. A shell may have gaps between its marks, so its centre is a mean and needn't be a level. Weight in a distant band can pull a mark far out, and the centre too.", "Densities of states are of both spins, and are converged to about 5%, except beside narrow peaks and in dips. Those at the Fermi level are averaged over about 0.1 eV, so beside a steep edge they take in its tail.", "The rest of the states lies in shells that aren't named, such as most elements' outer s, or in no orbital, as between the atoms. Most metals' empty p shells aren't projected on, so their neighbours' counts and shares take in part of that weight.", "These states are calculated without spin–orbit coupling, which would split Hf 5d and Ir 5d."], "structure": {"cell": {"a": 3.125, "b": 4.38, "c": 14.797}, "sites": [["Hf", "4i", 0, 0, 0.3259], ["Ti", "2b", 0, 0.5, 0.5], ["Ir", "2d", 0.5, 0, 0.5], ["Ir", "4i", 0, 0, 0.1397]], "relaxed_in": "r²SCAN", "starting_structure": "a guess, made by putting other elements into another crystal's structure, and relaxing or resizing it with learned potentials"}, "values": {"filled_shells": {"Hf 5d": {"electrons_per_atom": 3.0, "centre_eV": -2.86, "lower_mark_eV": -5.2, "upper_mark_eV": -0.5}, "Ti 3d": {"electrons_per_atom": 2.8, "centre_eV": -3.0, "lower_mark_eV": -5.2, "upper_mark_eV": -0.5}, "Ir 5d": {"electrons_per_atom": 8.0, "centre_eV": -3.25, "lower_mark_eV": -5.0, "upper_mark_eV": -1.5}}, "states_at_the_fermi_level_per_eV_per_atom": 0.36, "mean_states_per_eV_per_atom_in_ranges_from_the_fermi_level": {"−1.5 to 0 eV": 0.62, "−0.3 to 0 eV": 0.52, "0 to 0.3 eV": 0.26, "0 to 1.5 eV": 0.6}, "shares_at_the_fermi_level_percent": {"Hf 5d": 36, "Ir 5d": 21, "Ti 3d": 20, "the rest": 23}, "states_at_the_fermi_level_per_eV_per_atom_of_its_element": {"Hf 5d": 0.39, "Ti 3d": 0.43, "Ir 5d": 0.15}}, "ground_state": {"method": "r²SCAN", "program": "our DFT code", "energy_above_hull_meV_per_atom": 0, "magnetic_order": "none"}, "notes_on_the_results": {"notes": ["Within 1.5 eV of the Fermi level the density of states, per eV and atom and averaged over about 0.1 eV, is highest (1.22) at the upper end of that range. Within 1.5 eV of the Fermi level it is lowest (0.22) at +0.35 eV."]}, "run_times": {"this_property": ["Our DFT code, r²SCAN single point with density of states (6 atoms, 12×12×12 k-mesh, 21×21×21 k-mesh for the density of states): 51 s on 16 vCPUs (AMD EPYC)."]}}